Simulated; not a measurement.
{"material": "amorphous Si₇₇Y₂₃ oxide", "family": "silicate, aluminate and oxynitride glasses", "design": {"Al": 0, "Mg": 0, "Sr": 0, "La": 0, "Y": 23, "Sc": 0, "Ta": 0, "Ti": 0, "nitrogen": 0}, "nominal_atomic_percent": {"Si": 26.69, "Y": 7.97, "O": 65.34}, "method": "One small cell of this glass, which a learned potential quenched from the melt. r²SCAN in the DFT code relaxed the atoms without spin, in a cell whose volume the potential had set, and HSE06 was run on the result. A gap lies between a cell's highest filled and lowest empty levels at Γ, so tail and defect states count. The formation energy is from the elements' crystals and O₂ and N₂ molecules, with no correction. The quench is many orders of magnitude faster than any real melt's, and the glass has no hydrogen or pores, so a deposited film may be denser or lighter. This composition may crystallise or unmix when it is really melted.", "check_against_measurements": "None of these values has been checked against measurements.", "atoms_in_the_cell": {"O": 51, "Si": 21, "Y": 6}, "shows_crystalline_order": false, "formation_energy_ev_per_atom": -3.078, "r2scan_gap_ev": 4.777, "hse06_gap_ev": 5.873, "relaxation": {"converged": true, "steps": 10, "energy_change_ev": -0.106, "largest_force_left_ev_per_angstrom": 0.043}, "structure_from_the_learned_potential": {"cubic_cell_side_angstrom": 10.443, "positions_angstrom": {"O": [[0.057, 1.806, 10.279], [4.261, 2.659, 7.663], [6.814, 6.578, 1.336], [4.059, 6.316, 5.878], [4.441, 0.635, 0.738], [7.516, 9.131, 7.688], [4.345, 6.917, 2.081], [9.848, 7.087, 1.388], [9.647, 5.477, 6.952], [9.06, 8.774, 3.284], [0.535, 6.974, 3.795], [1.802, 1.524, 1.869], [7.289, 10.195, 4.59], [1.0, 3.423, 5.633], [0.781, 0.734, 5.483], [5.701, 3.589, 9.56], [5.709, 5.694, 3.855], [9.18, 2.277, 5.126], [2.372, 9.788, 6.954], [4.427, 4.19, 1.776], [4.274, 10.048, 8.739], [7.412, 3.354, 0.999], [10.269, 1.958, 7.588], [0.842, 5.079, 9.253], [5.125, 0.914, 3.28], [10.146, 7.359, 8.554], [9.213, 0.039, 9.194], [4.526, 3.797, 5.298], [7.242, 2.206, 3.484], [3.257, 1.461, 5.614], [2.936, 3.514, 9.857], [9.056, 4.339, 3.456], [8.143, 2.437, 9.026], [3.391, 7.697, 8.087], [9.669, 2.058, 2.398], [0.921, 9.014, 1.926], [1.892, 9.321, 9.562], [6.404, 6.799, 9.041], [3.044, 5.307, 3.655], [6.451, 8.187, 3.315], [6.592, 0.312, 9.712], [8.238, 4.969, 9.68], [7.95, 8.555, 10.238], [5.41, 8.643, 0.301], [5.881, 1.644, 5.756], [2.673, 9.722, 4.284], [2.412, 5.677, 0.91], [0.675, 3.859, 1.08], [3.937, 5.189, 8.218], [7.973, 7.605, 5.412], [1.676, 6.076, 6.986]], "Si": [[7.737, 8.663, 4.241], [2.923, 9.234, 8.348], [5.119, 10.127, 10.092], [8.799, 2.728, 3.617], [7.353, 3.633, 9.822], [5.849, 6.854, 2.692], [10.369, 7.968, 2.709], [2.297, 0.151, 5.555], [4.468, 2.375, 6.086], [0.138, 2.125, 5.979], [0.477, 2.215, 1.36], [7.727, 9.781, 9.09], [6.353, 1.028, 4.319], [3.291, 6.329, 7.296], [1.768, 4.5, 0.002], [3.533, 5.477, 2.075], [6.591, 7.557, 10.409], [9.557, 1.654, 8.982], [0.349, 5.987, 7.992], [4.224, 3.74, 8.838], [4.338, 5.259, 4.683]], "Y": [[0.192, 5.262, 4.973], [5.512, 2.401, 1.672], [7.965, 7.029, 7.497], [0.014, 8.699, 10.286], [2.88, 10.187, 2.254], [8.896, 5.156, 1.329]]}}, "structure_relaxed_by_dft": {"cubic_cell_side_angstrom": 10.443, "positions_angstrom": {"O": [[10.402, 1.728, 10.316], [4.282, 2.672, 7.662], [6.797, 6.614, 1.342], [4.065, 6.281, 5.867], [4.452, 0.636, 0.777], [7.416, 9.12, 7.651], [4.319, 6.932, 2.097], [9.837, 7.104, 1.313], [9.662, 5.479, 6.987], [9.02, 8.735, 3.23], [0.494, 6.925, 3.722], [1.785, 1.485, 1.831], [7.345, 10.178, 4.642], [1.042, 3.47, 5.671], [0.797, 0.78, 5.483], [5.712, 3.633, 9.545], [5.713, 5.709, 3.854], [9.211, 2.331, 5.171], [2.34, 9.798, 6.965], [4.476, 4.205, 1.77], [4.247, 10.11, 8.742], [7.423, 3.31, 0.988], [10.314, 2.007, 7.619], [0.879, 5.1, 9.262], [5.163, 0.89, 3.343], [10.116, 7.359, 8.581], [9.165, 0.039, 9.07], [4.572, 3.754, 5.255], [7.269, 2.192, 3.53], [3.29, 1.443, 5.628], [2.961, 3.51, 9.865], [9.049, 4.339, 3.458], [8.121, 2.464, 8.981], [3.512, 7.742, 8.034], [9.706, 2.05, 2.456], [0.892, 9.021, 1.911], [1.911, 9.218, 9.561], [6.394, 6.765, 9.038], [3.07, 5.28, 3.649], [6.404, 8.213, 3.349], [6.578, 0.323, 9.704], [8.242, 4.963, 9.699], [7.926, 8.559, 10.182], [5.385, 8.649, 0.251], [5.919, 1.616, 5.81], [2.634, 9.73, 4.285], [2.403, 5.65, 0.945], [0.668, 3.816, 1.044], [3.922, 5.212, 8.234], [7.994, 7.558, 5.382], [1.681, 6.163, 7.021]], "Si": [[7.738, 8.645, 4.239], [2.943, 9.234, 8.337], [5.109, 10.157, 10.092], [8.822, 2.728, 3.652], [7.349, 3.631, 9.831], [5.828, 6.881, 2.702], [10.344, 7.949, 2.664], [2.296, 0.161, 5.563], [4.5, 2.355, 6.093], [0.179, 2.172, 6.006], [0.457, 2.183, 1.361], [7.681, 9.781, 9.036], [6.391, 1.005, 4.375], [3.303, 6.36, 7.291], [1.783, 4.486, 0.003], [3.551, 5.464, 2.078], [6.569, 7.557, 10.381], [9.518, 1.656, 8.959], [0.356, 6.01, 8.013], [4.237, 3.759, 8.837], [4.355, 5.229, 4.675]], "Y": [[0.136, 5.274, 4.99], [5.543, 2.375, 1.747], [7.957, 7.049, 7.497], [10.427, 8.752, 10.261], [2.841, 10.146, 2.259], [8.889, 5.169, 1.315]]}}, "run_times": ["a learned potential's quench at 7 K/ps in LAMMPS, 4 melts to a run, 4 runs (401 atoms): 3,022 to 4,786 s each on 4 vCPUs (AMD EPYC).", "a learned potential's quench of 6 small cells in LAMMPS (78 atoms): 164 s on 4 vCPUs (AMD EPYC).", "r²SCAN relaxation, 6 runs (78 atoms): 27 to 89 s each on 16 vCPUs (AMD EPYC, Intel Xeon).", "r²SCAN single point, 6 runs (78 atoms): 6 to 11 s each on 16 vCPUs (AMD EPYC, Intel Xeon).", "HSE06 single point, 6 runs (78 atoms): 12 to 35 s each on 16 vCPUs (AMD EPYC, Intel Xeon)."]}